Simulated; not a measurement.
{"material": "Fm-3m ThN(100) on P6₃mc BeO(10-10)", "family": "metals on semiconductors and insulators", "design": {"substrate": "BeO", "film": "ThN", "fit": 1}, "method": "One abrupt interface between two stoichiometric slabs in vacuum, at 0 K, with the film strained to the substrate. Each crystal was relaxed beforehand in r²SCAN+rVV10 in VASP. The learned potential PET-MAD ranked its faces and endings, and with D3 chose the arrangement, and but for a ferromagnet set the film's thinning and inner displacements and each slab's far face, which DFT holds as they are. r²SCAN+rVV10 in our DFT code (PAW, 480 eV, dipole correction) relaxed up to 6 Å on each side of the interface, and the same atoms of each slab alone, for up to three pairs of endings. The values are those of the pair with the highest work of separation less what its two cuts cost in the potential. Band edges are those of the unstrained bulk crystals in HSE06, plus any spin–orbit shift from r²SCAN in VASP, lined up by the atoms' potentials in each slab's middle, and followed to the interface along any field there.", "check_against_measurements": {"summary": "The barriers were compared with published measurements on 249 pairs, whatever face was measured and with a pair's two barriers related by its measured gap, and were 0.45 eV off for electrons and 0.53 for holes (root mean square), with the largest misses on wide gaps. Their differences between two substrates under one metal beat predicting none, though for electrons only narrowly without the gaps of over 5 eV, but those between two metals on one substrate didn't: they were 0.44 eV off against 0.38, though 70% of those measured at 0.2 eV or more had the right sign. The works were compared with those of 62 pairs, mostly from liquid drops on ceramics or glass and then raised by 28% (the median by which the solid metals' calculated surface energies exceed their liquids' measured surface tensions), and were 0.76 J/m² too high on average, most of all on nitrides, SiC and diamond, and their differences were worse than predicting none (1.04 against 0.54 J/m²). The dipole is unchecked. Where two metals' barriers were calculated to differ by 0.65 eV or more, the measured difference was typically a third of that, so a ranking of metals is the calculation's, and may not hold in real contacts. The 25 electron barriers that were calculated at 0.6 eV or less, with 1.5 eV or more for holes, were 0.5 eV too low on average. About a fifth of the library was added after this comparison: most of its magnets, ordered alloys and semimetals, every crystal of over 24 atoms, and those with Pr, Nd or a noble gas. Eleven electron barriers with those metals, seven of them Cr's, were then 0.77 eV off, or 0.43 without Cr on BN, which was 2.2 eV too low. Three more were stopped unfinished.", "properties": {"electron barrier": {"bar": "missed, with an error in a change of substrate of 0.63 eV, against a bar of 0.40 and 1.31 for predicting no change", "least_change_taken_as_resolved": "0.65 eV"}, "hole barrier": {"bar": "missed, with an error in a change of substrate of 0.80 eV, against a bar of 0.40 and 1.71 for predicting no change", "least_change_taken_as_resolved": "0.8 eV"}}, "failed": {"a barrier's change between two metals on one substrate": "an error of 0.44 eV, against a bar of 0.40 and 0.38 for predicting no change", "work of separation": "an error in a change of 1.04 J/m², against a bar of 0.45 and 0.54 for predicting no change"}}, "known_limit": "Against measurements of liquid metals on crystals with a gap, this method's works of separation did worse than predicting no change. They are those of ideal, clean faces, and can be many times the measured ones, above all on diamond, SiC and nitrides.", "warnings": ["Nothing tests whether the two crystals would react, or whether this interface could be grown. Other faces, endings or oxygen contents can give very different values."], "caution": "Some of these results are doubtful; see the notes after them.", "substrate": {"formula": "BeO", "space_group": "P6_3mc", "lattice_lengths_A": [2.689, 2.689, 4.366], "face": "(10-10)", "cells_in_the_ending": 1, "outer_planes_before_relaxing": "BeO, BeO at 0.8 Å, BeO at 2.3 Å", "hse06_gap_eV": 9.59, "spin_orbit_coupling_included": false, "bare_ionisation_energy_eV": 8.48, "bare_electron_affinity_eV": -1.11}, "film": {"formula": "ThN", "space_group": "Fm-3m", "lattice_lengths_A": [5.16, 5.16, 5.16], "face": "(100)", "cells_in_the_ending": 1, "outer_planes_before_relaxing": "ThN, ThN at 2.6 Å", "bare_work_function_eV": 2.56}, "fit": "5 cells of ThN(100) on 6 of BeO(10-10), with [001] along [1-210], in 70.4 Å² and 218 atoms; the film is strained by +4.2% and +1.5% in the plane and −1.7% along its normal", "values": {"electron_barrier_eV": 3.55, "hole_barrier_eV": 6.04, "work_of_separation_J_per_m2": 1.03, "shortest_distance_across_A": 1.72, "interface_dipole_eV": 0.12}, "standard_errors": {}, "definitions": {"electron_barrier_eV": "The substrate's conduction edge less the Fermi level.", "hole_barrier_eV": "The Fermi level less the substrate's valence edge.", "work_of_separation_J_per_m2": "The energy to part the interface into two relaxed slabs, with the film still strained.", "shortest_distance_across_A": "The shortest distance between an atom of the substrate and one of the film.", "interface_dipole_eV": "How far joining raises the film's levels against the substrate's, from where a common vacuum level puts them."}, "search": ["the learned potential PET-MAD, with D3's dispersion, relaxed 32 placings, and has a work of separation of 1.44 J/m² for this one", "BeO ends, before relaxing and in one cell of its face, in BeO, BeO at 0.8 Å, BeO at 2.3 Å", "ThN ends, before relaxing and in one cell of its face, in ThN, ThN at 2.6 Å"], "other_endings": [], "bonding": "shortest distance across 1.72 Å (N–Be, the film's atom first); contacts within 1.17 times their covalent radii and 0.7 Å of both atoms' shortest: N–Be 2.8 per nm² at 1.72–1.77 Å, Th–O 7.1 per nm² at 2.50–3.16 Å, Th–Be 7.1 per nm² at 2.98–3.29 Å", "structure": {"cell_A": [[-5.377, 0.0, 0.0], [-2.689, -13.099, 0.0], [0.0, 0.0, 40.32]], "symbols": "Be O Be O Be O Be O Be O Be O Be O Be O Be O Be O Be O Be O Be O Be O Be O Be O Be O Be O Be O Be O Be O Be O Be O Be O Be O Be O Be O Be O Be O Be O Be O Be O Be O Be O Be O Be O Be O Be O Be O Be O Be O Be O Be O Be O Be O Be O Be O Be O Be O Be O Be O Be O Be O Be O Be O Be O Be O Be O Be O Be O Be O Be O Be O Be O Be O Be O Be O Be O Be O Be O Be O Be O Be O Be O Be O Be O Be O Be O Be O Be O Be O Be O Be O Be O Th N Th N Th N Th N Th N Th N Th N Th N Th N Th N Th N Th N Th N Th N Th N Th N Th N Th N Th N Th N Th N Th N Th N Th N Th N", "substrate_atoms": 168, "positions_from_the_learned_potential_A": [[-2.69, -4.51, 6.93], [-2.69, -5.99, 6.71], [-4.03, -6.54, 7.34], [-4.04, -8.19, 7.41], [-4.03, -4.38, 9.03], [-4.03, -6.01, 9.0], [-2.69, -6.54, 9.75], [-2.69, -8.2, 9.76], [-2.69, -4.37, 11.31], [-2.69, -6.02, 11.31], [-4.03, -6.55, 12.09], [-4.03, -8.2, 12.09], [-4.03, -4.37, 13.64], [-4.03, -6.02, 13.64], [-2.69, -6.55, 14.42], [-2.69, -8.2, 14.42], [-2.69, -4.37, 15.97], [-2.69, -6.02, 15.97], [-4.03, -6.55, 16.75], [-4.03, -8.2, 16.75], [-4.03, -4.34, 18.27], [-4.03, -6.0, 18.31], [-5.37, -6.57, 18.97], [-5.37, -8.19, 19.08], [-2.71, -4.35, 20.68], [-2.69, -6.0, 20.61], [-4.02, -6.7, 21.08], [-3.99, -8.19, 21.38], [-2.69, -0.14, 6.93], [-2.69, -1.62, 6.71], [-4.03, -2.17, 7.34], [-4.04, -3.83, 7.41], [-4.03, -0.02, 9.03], [-4.03, -1.64, 9.0], [-2.69, -2.17, 9.75], [-2.69, -3.83, 9.76], [-2.69, -0.0, 11.31], [-2.69, -1.65, 11.31], [-4.03, -2.18, 12.09], [-4.03, -3.83, 12.09], [-4.03, -0.0, 13.64], [-4.03, -1.65, 13.64], [-2.69, -2.18, 14.42], [-2.69, -3.83, 14.42], [-2.69, -0.0, 15.97], [-2.69, -1.65, 15.97], [-4.03, -2.18, 16.75], [-4.03, -3.83, 16.75], [-6.71, -13.08, 18.27], [-4.03, -1.64, 18.32], [-5.35, -2.18, 19.03], [-5.38, -3.82, 19.06], [-5.38, -13.09, 20.73], [-2.73, -1.65, 20.81], [-4.23, -2.33, 21.63], [-4.07, -3.91, 21.39], [-5.38, -4.51, 6.93], [-5.38, -5.99, 6.71], [-1.35, -6.54, 7.34], [-6.72, -8.19, 7.41], [-1.34, -4.38, 9.03], [-1.35, -6.01, 9.0], [-5.38, -6.54, 9.75], [-5.38, -8.2, 9.76], [-5.38, -4.37, 11.31], [-5.38, -6.02, 11.31], [-6.72, -6.55, 12.09], [-6.72, -8.2, 12.09], [-1.34, -4.37, 13.64], [-1.34, -6.02, 13.64], [-5.38, -6.55, 14.42], [-5.38, -8.2, 14.42], [-5.38, -4.37, 15.97], [-5.38, -6.02, 15.97], [-6.72, -6.55, 16.75], [-6.72, -8.2, 16.75], [-1.35, -4.34, 18.27], [-1.34, -6.0, 18.32], [-2.69, -6.56, 18.97], [-2.69, -8.18, 19.05], [-5.38, -4.33, 20.59], [-5.36, -6.0, 20.64], [-6.71, -6.65, 20.97], [-6.74, -8.12, 21.34], [-5.38, -0.14, 6.93], [-5.38, -1.62, 6.71], [-1.35, -2.17, 7.34], [-1.35, -3.83, 7.41], [-1.34, -0.02, 9.03], [-1.35, -1.64, 9.0], [-5.38, -2.17, 9.75], [-5.38, -3.83, 9.76], [-5.38, -0.0, 11.31], [-5.38, -1.65, 11.31], [-1.34, -2.18, 12.09], [-1.34, -3.83, 12.09], [-1.34, -0.0, 13.64], [-1.34, -1.65, 13.64], [-5.38, -2.18, 14.42], [-5.38, -3.83, 14.42], [-5.38, -0.0, 15.97], [-5.38, -1.65, 15.97], [-1.34, -2.18, 16.75], [-1.34, -3.83, 16.75], [-4.04, -13.09, 18.28], [-1.36, -1.65, 18.36], [-2.73, -2.18, 19.07], [-2.69, -3.81, 19.1], [-8.05, -13.08, 20.6], [-5.37, -1.64, 20.64], [-1.34, -2.31, 20.97], [-1.33, -3.78, 21.38], [-2.69, -8.87, 6.93], [-2.69, -10.36, 6.71], [-4.03, -10.9, 7.34], [-4.04, -12.56, 7.41], [-4.03, -8.75, 9.03], [-4.03, -10.38, 9.0], [-2.69, -10.91, 9.75], [-2.69, -12.56, 9.76], [-2.69, -8.73, 11.31], [-2.69, -10.38, 11.31], [-4.03, -10.92, 12.09], [-4.03, -12.57, 12.09], [-4.03, -8.73, 13.64], [-4.03, -10.38, 13.64], [-2.69, -10.92, 14.42], [-2.69, -12.57, 14.42], [-2.69, -8.73, 15.97], [-2.69, -10.38, 15.97], [-4.03, -10.92, 16.75], [-4.03, -12.57, 16.75], [-4.03, -8.74, 18.27], [-4.04, -10.38, 18.34], [-5.4, -10.94, 19.05], [-5.38, -12.56, 19.11], [-2.69, -8.74, 20.61], [-2.68, -10.36, 20.61], [-4.01, -11.06, 21.01], [-3.98, -12.52, 21.35], [-5.38, -8.87, 6.93], [-5.38, -10.36, 6.71], [-6.72, -10.9, 7.34], [-6.72, -12.56, 7.41], [-6.72, -8.75, 9.03], [-6.72, -10.38, 9.0], [-5.38, -10.91, 9.75], [-5.38, -12.56, 9.76], [-5.38, -8.73, 11.31], [-5.38, -10.38, 11.31], [-6.72, -10.92, 12.09], [-6.72, -12.57, 12.09], [-6.72, -8.73, 13.64], [-6.72, -10.38, 13.64], [-5.38, -10.92, 14.42], [-5.38, -12.57, 14.42], [-5.38, -8.73, 15.97], [-5.38, -10.38, 15.97], [-6.72, -10.92, 16.75], [-6.72, -12.57, 16.75], [-6.72, -8.73, 18.27], [-6.71, -10.37, 18.32], [-2.66, -10.93, 19.03], [-2.68, -12.56, 19.05], [-5.36, -8.72, 20.66], [-5.38, -10.34, 20.76], [-6.8, -10.87, 21.54], [-6.75, -12.52, 21.38], [-4.84, -4.92, 33.61], [-2.16, -4.91, 33.55], [-2.15, -4.92, 31.14], [-4.85, -4.91, 31.29], [-4.85, -4.91, 28.68], [-2.16, -4.91, 28.68], [-2.17, -4.94, 26.25], [-4.85, -4.91, 26.08], [-4.8, -4.93, 23.68], [-2.48, -5.2, 23.89], [-2.15, -7.54, 33.61], [-4.84, -7.53, 33.55], [-4.84, -7.54, 31.14], [-2.16, -7.53, 31.29], [-2.16, -7.53, 28.68], [-4.85, -7.53, 28.68], [-4.86, -7.51, 26.28], [-2.15, -7.52, 26.14], [-2.17, -7.57, 23.75], [-5.11, -7.4, 23.9], [-7.53, -12.78, 33.61], [-4.84, -12.77, 33.55], [-4.84, -12.77, 31.14], [-7.54, -12.77, 31.29], [-7.54, -12.77, 28.68], [-4.85, -12.77, 28.68], [-4.79, -12.75, 26.25], [-7.48, -12.78, 26.13], [-7.37, -12.83, 23.69], [-2.39, -0.05, 24.0], [-4.84, -10.16, 33.61], [-2.16, -10.15, 33.55], [-2.15, -10.16, 31.14], [-4.85, -10.15, 31.29], [-4.85, -10.15, 28.68], [-2.16, -10.15, 28.68], [-2.15, -10.16, 26.22], [-4.89, -10.14, 26.09], [-4.86, -9.91, 23.77], [-7.03, -10.41, 23.31], [-2.15, -2.3, 33.61], [-4.84, -2.29, 33.55], [-4.84, -2.3, 31.14], [-2.16, -2.29, 31.29], [-2.16, -2.29, 28.68], [-4.85, -2.29, 28.68], [-4.83, -2.33, 26.26], [-2.18, -2.31, 26.13], [-2.16, -2.32, 23.81], [-4.51, -2.23, 23.44]], "relaxed_positions_A": [[-2.69, -4.51, 6.93], [-2.69, -5.99, 6.71], [-4.03, -6.54, 7.34], [-4.04, -8.19, 7.41], [-4.03, -4.38, 9.03], [-4.03, -6.01, 9.0], [-2.69, -6.54, 9.75], [-2.69, -8.2, 9.76], [-2.69, -4.37, 11.31], [-2.69, -6.02, 11.31], [-4.03, -6.55, 12.09], [-4.03, -8.2, 12.09], [-4.03, -4.37, 13.64], [-4.03, -6.02, 13.64], [-2.69, -6.55, 14.42], [-2.69, -8.2, 14.42], [-2.69, -4.37, 15.97], [-2.69, -6.02, 15.97], [-4.03, -6.55, 16.75], [-4.03, -8.2, 16.75], [-4.03, -4.35, 18.31], [-4.03, -6.01, 18.29], [-5.37, -6.57, 19.01], [-5.37, -8.2, 19.06], [-2.71, -4.35, 20.72], [-2.7, -6.01, 20.62], [-4.03, -6.7, 21.17], [-3.99, -8.21, 21.33], [-2.69, -0.14, 6.93], [-2.69, -1.62, 6.71], [-4.03, -2.17, 7.34], [-4.04, -3.83, 7.41], [-4.03, -0.02, 9.03], [-4.03, -1.64, 9.0], [-2.69, -2.17, 9.75], [-2.69, -3.83, 9.76], [-2.69, -0.0, 11.31], [-2.69, -1.65, 11.31], [-4.03, -2.18, 12.09], [-4.03, -3.83, 12.09], [-4.03, -0.0, 13.64], [-4.03, -1.65, 13.64], [-2.69, -2.18, 14.42], [-2.69, -3.83, 14.42], [-2.69, -0.0, 15.97], [-2.69, -1.65, 15.97], [-4.03, -2.18, 16.75], [-4.03, -3.83, 16.75], [-6.71, -13.09, 18.31], [-4.03, -1.65, 18.3], [-5.35, -2.18, 19.06], [-5.38, -3.83, 19.06], [-5.39, -13.09, 20.77], [-2.71, -1.65, 20.75], [-4.27, -2.36, 21.73], [-4.07, -3.91, 21.41], [-5.38, -4.51, 6.93], [-5.38, -5.99, 6.71], [-1.35, -6.54, 7.34], [-6.72, -8.19, 7.41], [-1.34, -4.38, 9.03], [-1.35, -6.01, 9.0], [-5.38, -6.54, 9.75], [-5.38, -8.2, 9.76], [-5.38, -4.37, 11.31], [-5.38, -6.02, 11.31], [-6.72, -6.55, 12.09], [-6.72, -8.2, 12.09], [-1.34, -4.37, 13.64], [-1.34, -6.02, 13.64], [-5.38, -6.55, 14.42], [-5.38, -8.2, 14.42], [-5.38, -4.37, 15.97], [-5.38, -6.02, 15.97], [-6.72, -6.55, 16.75], [-6.72, -8.2, 16.75], [-1.35, -4.34, 18.31], [-1.34, -6.01, 18.3], [-2.69, -6.56, 19.02], [-2.68, -8.19, 19.04], [-5.38, -4.34, 20.63], [-5.37, -6.01, 20.63], [-6.72, -6.62, 21.09], [-6.73, -8.12, 21.33], [-5.38, -0.14, 6.93], [-5.38, -1.62, 6.71], [-1.35, -2.17, 7.34], [-1.35, -3.83, 7.41], [-1.34, -0.02, 9.03], [-1.35, -1.64, 9.0], [-5.38, -2.17, 9.75], [-5.38, -3.83, 9.76], [-5.38, -0.0, 11.31], [-5.38, -1.65, 11.31], [-1.34, -2.18, 12.09], [-1.34, -3.83, 12.09], [-1.34, -0.0, 13.64], [-1.34, -1.65, 13.64], [-5.38, -2.18, 14.42], [-5.38, -3.83, 14.42], [-5.38, -0.0, 15.97], [-5.38, -1.65, 15.97], [-1.34, -2.18, 16.75], [-1.34, -3.83, 16.75], [-4.04, -13.1, 18.32], [-1.36, -1.66, 18.33], [-2.73, -2.17, 19.11], [-2.7, -3.82, 19.09], [-8.05, -13.09, 20.64], [-5.37, -1.66, 20.65], [-1.34, -2.3, 21.01], [-1.34, -3.79, 21.36], [-2.69, -8.87, 6.93], [-2.69, -10.36, 6.71], [-4.03, -10.9, 7.34], [-4.04, -12.56, 7.41], [-4.03, -8.75, 9.03], [-4.03, -10.38, 9.0], [-2.69, -10.91, 9.75], [-2.69, -12.56, 9.76], [-2.69, -8.73, 11.31], [-2.69, -10.38, 11.31], [-4.03, -10.92, 12.09], [-4.03, -12.57, 12.09], [-4.03, -8.73, 13.64], [-4.03, -10.38, 13.64], [-2.69, -10.92, 14.42], [-2.69, -12.57, 14.42], [-2.69, -8.73, 15.97], [-2.69, -10.38, 15.97], [-4.03, -10.92, 16.75], [-4.03, -12.57, 16.75], [-4.03, -8.75, 18.3], [-4.04, -10.4, 18.32], [-5.41, -10.94, 19.09], [-5.38, -12.57, 19.09], [-2.68, -8.74, 20.63], [-2.68, -10.36, 20.6], [-4.01, -11.04, 21.04], [-3.99, -12.52, 21.33], [-5.38, -8.87, 6.93], [-5.38, -10.36, 6.71], [-6.72, -10.9, 7.34], [-6.72, -12.56, 7.41], [-6.72, -8.75, 9.03], [-6.72, -10.38, 9.0], [-5.38, -10.91, 9.75], [-5.38, -12.56, 9.76], [-5.38, -8.73, 11.31], [-5.38, -10.38, 11.31], [-6.72, -10.92, 12.09], [-6.72, -12.57, 12.09], [-6.72, -8.73, 13.64], [-6.72, -10.38, 13.64], [-5.38, -10.92, 14.42], [-5.38, -12.57, 14.42], [-5.38, -8.73, 15.97], [-5.38, -10.38, 15.97], [-6.72, -10.92, 16.75], [-6.72, -12.57, 16.75], [-6.72, -8.73, 18.3], [-6.71, -10.38, 18.3], [-2.66, -10.93, 19.05], [-2.68, -12.57, 19.05], [-5.36, -8.73, 20.7], [-5.39, -10.36, 20.73], [-6.83, -10.9, 21.6], [-6.75, -12.53, 21.4], [-4.77, -5.0, 33.74], [-2.08, -4.99, 33.68], [-2.08, -5.0, 31.28], [-4.77, -4.99, 31.42], [-4.77, -4.99, 28.81], [-2.08, -4.99, 28.81], [-2.07, -4.96, 26.32], [-4.73, -5.06, 26.21], [-4.75, -4.97, 23.8], [-2.27, -5.32, 23.93], [-2.08, -7.62, 33.74], [-4.77, -7.61, 33.68], [-4.77, -7.62, 31.28], [-2.08, -7.61, 31.42], [-2.08, -7.61, 28.81], [-4.77, -7.61, 28.81], [-4.77, -7.64, 26.33], [-2.07, -7.54, 26.25], [-2.05, -7.68, 23.84], [-4.94, -7.33, 23.94], [-7.46, -12.86, 33.74], [-4.77, -12.85, 33.68], [-4.77, -12.86, 31.28], [-7.46, -12.85, 31.42], [-7.46, -12.85, 28.81], [-4.77, -12.85, 28.81], [-4.73, -12.83, 26.38], [-7.42, -12.88, 26.27], [-7.41, -12.84, 23.79], [-2.27, 0.07, 24.03], [-4.77, -10.24, 33.74], [-2.08, -10.23, 33.68], [-2.08, -10.24, 31.28], [-4.77, -10.23, 31.42], [-4.77, -10.23, 28.81], [-2.08, -10.23, 28.81], [-2.07, -10.25, 26.32], [-4.75, -10.26, 26.25], [-4.8, -10.23, 23.93], [-7.08, -10.44, 23.3], [-2.08, -2.38, 33.74], [-4.77, -2.37, 33.68], [-4.77, -2.38, 31.28], [-2.08, -2.37, 31.42], [-2.08, -2.37, 28.81], [-4.77, -2.37, 28.81], [-4.78, -2.38, 26.33], [-2.09, -2.33, 26.22], [-2.08, -2.31, 23.9], [-4.49, -2.16, 23.43]], "largest_force_eV_per_A": 0.11}, "notes_on_the_results": {"warnings": ["Relaxation hadn't settled in the joined cell (0.11 eV/Å)."]}, "run_times": ["structure search with the learned potential PET-MAD and D3 (218 atoms): 523 s on 16 vCPUs (Intel Xeon).", "r²SCAN+rVV10 potentials and edges of a bulk crystal in our DFT code (4 atoms): 3 s on 16 vCPUs (AMD EPYC).", "HSE06 band edges of a bulk crystal in our DFT code (4 atoms): 4 s on 16 vCPUs (AMD EPYC).", "r²SCAN+rVV10 relaxation of a slab in our DFT code, 4 runs (50 to 218 atoms): 369 to 3,885 s each on 16 vCPUs (AMD EPYC, Intel Xeon).", "r²SCAN+rVV10 single point of a slab in our DFT code, 2 runs (50 to 218 atoms): 189 to 1,834 s each on 16 vCPUs (AMD EPYC).", "r²SCAN+rVV10 relaxation of a slab in our DFT code (168 atoms): 76 s on 16 vCPUs (AMD EPYC).", "r²SCAN+rVV10 single point of a slab in our DFT code (168 atoms): 185 s on 16 vCPUs (AMD EPYC)."]}